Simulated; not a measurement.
{"series": "Adsorption of the disubstituted silanes, SiH2X2, on bare Cu₂O(111)", "what_changes": "the group X", "about": "These values are gathered from the members' own records, and the series may have further members that aren't given here. A pair of members is compared in the methods that have both. The methods disagree on it if two put it in opposite orders, each by more than any stated margin, and it's otherwise too close to tell if one is within that margin. Signs are counted likewise. A percentage is null where the mean size is within the margin. Agreement between methods doesn't show that they're right.", "quantities": [{"quantity": "adsorption energy, in eV", "methods_and_checks": ["Plane-wave PAW DFT, with one adsorbate in a periodic slab's cell. A learned potential proposed the poses, r²SCAN+rVV10 relaxed the best, and the other functionals took its lowest structure, which they relaxed again on metals and left as it was elsewhere, so another form may be lower in them. Each value is for the lowest structure found in which the adsorbate stays whole, counted from the clean slab and the free adsorbate, and is negative for binding. A member that reacted in every start, or in effect in its lowest structure, is missing. Reactions weren't searched for and no barrier was calculated, so a member with no remark on a lower product may be only metastable too. Members can also differ in their cell, as each one's coverage shows, and unlike surfaces in their slab's thickness and in how fully they're ended."], "members": [{"member": "SiH2Cl2", "note": "0.8 per nm²; Cl bonded to the surface's Cu at 2.15 Å, with 1 Si–Cl bond much stretched; counted from a metastable form of the clean slab; its class is unchecked against measurements; its own record has a doubt. ", "r²SCAN+rVV10": -2.34, "rev-vdW-DF2": -2.07, "RPBE-D3": -2.1, "HSE06-D3": -2.69, "ωB97M-V": -2.63}, {"member": "SiH2I2", "note": "0.8 per nm²; I bonded to the surface's Cu at 2.42 Å, with 1 I–Si bond much stretched; counted from a metastable form of the clean slab; its class is unchecked against measurements; its own record has a doubt. ", "r²SCAN+rVV10": -3.09, "rev-vdW-DF2": -2.72, "RPBE-D3": -2.83, "HSE06-D3": -3.61, "ωB97M-V": -3.32}, {"member": "SiH2(NEt2)2", "note": "0.8 per nm²; N bonded to the surface's Cu at 1.95 Å; counted from another form of the clean slab, 0.11 eV below its first in r²SCAN+rVV10; the search also met a lower product of a reaction, at -3.21 eV in r²SCAN+rVV10; its class is unchecked against measurements", "r²SCAN+rVV10": -1.92, "rev-vdW-DF2": -1.45, "RPBE-D3": -2.09, "HSE06-D3": -2.38, "ωB97M-V": -2.33}, {"member": "SiH2(NHtBu)2", "note": "0.8 per nm²; N bonded to the surface's Cu at 2.00 Å, hydrogen-bonded; counted from another form of the clean slab, 0.11 eV below its first in r²SCAN+rVV10; the search also met a lower product of a reaction, at -3.07 eV in r²SCAN+rVV10; its class is unchecked against measurements", "r²SCAN+rVV10": -2.07, "rev-vdW-DF2": -1.68, "RPBE-D3": -2.35, "HSE06-D3": -2.29, "ωB97M-V": -2.15}], "agreement": {"margin": 0.05, "all methods": {"on_each_member's_sign": {"agree": 4, "disagree": 0}, "on_each_pair's_order": {"agree": 3, "disagree": 2, "too_close_to_tell": 1}}, "rev-vdW-DF2 against r²SCAN+rVV10": {"on_each_member's_sign": {"agree": 4, "disagree": 0}, "on_each_pair's_order": {"agree": 6, "disagree": 0}, "mean_difference": 0.375, "mean_absolute_difference_as_percent_of_the_mean_size": 15.9, "mean_absolute_difference_in_changes_between_members_as_percent_of_their_mean_size": 16.4}, "RPBE-D3 against r²SCAN+rVV10": {"on_each_member's_sign": {"agree": 4, "disagree": 0}, "on_each_pair's_order": {"agree": 4, "disagree": 1, "too_close_to_tell": 1}, "mean_difference": 0.0125, "mean_absolute_difference_as_percent_of_the_mean_size": 10.1, "mean_absolute_difference_in_changes_between_members_as_percent_of_their_mean_size": 53.7}, "HSE06-D3 against r²SCAN+rVV10": {"on_each_member's_sign": {"agree": 4, "disagree": 0}, "on_each_pair's_order": {"agree": 5, "disagree": 1}, "mean_difference": -0.388, "mean_absolute_difference_as_percent_of_the_mean_size": 16.5, "mean_absolute_difference_in_changes_between_members_as_percent_of_their_mean_size": 26.7}, "ωB97M-V against r²SCAN+rVV10": {"on_each_member's_sign": {"agree": 4, "disagree": 0}, "on_each_pair's_order": {"agree": 5, "disagree": 1}, "mean_difference": -0.253, "mean_absolute_difference_as_percent_of_the_mean_size": 10.7, "mean_absolute_difference_in_changes_between_members_as_percent_of_their_mean_size": 27.8}}}]}